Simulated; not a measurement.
{"formula": "Ca2Nb2O7", "space_group": "Cmc2_1", "property": "elastic stiffness", "method": {"name": "r²SCAN, from the stresses under strains of about 1% with the atoms relaxed, at 0 K", "program": "dft", "known_error": "In our tests of r²SCAN on semiconductors and insulators without moments, the bulk modulus was typically 6% from the measured one (167 crystals), and the shear modulus 4%, mostly too high (57)."}, "notes": ["The constants are the independent ones, in Voigt's notation, with x along a and y in the plane of a and b.", "The first three moduli are a polycrystal's, as Hill's means of Reuss's and Voigt's bounds, and they give the sound speeds and the Debye temperature. The hydrostatic bulk modulus is a single crystal's, in the limit of zero pressure. The minimum conductivity is Cahill's estimate of what vibrations alone would carry in the same solid fully disordered, at high temperature, and isn't the crystal's.", "An elastically stable crystal can still have unstable vibrations.", "The remaining notes are on the crystal's structure and ground state.", "In a wide-gap oxide of Ti, V, Nb, Ta, Mo or W, the gap in r²SCAN is typically 0 to 15% below the measured edge of absorption, by our tests."], "values": {"bulk_modulus_GPa": 116, "shear_modulus_GPa": 53.7, "young_modulus_GPa": 139, "poisson_ratio": 0.3, "elastically_stable": true, "elastic_constants_GPa": {"C11": 289, "C12": 63.6, "C13": 116, "C22": 148, "C23": 57.4, "C33": 194, "C44": 20.0, "C55": 88.7, "C66": 68.1}, "density_g_per_cm3": 4.39, "hydrostatic_bulk_modulus_GPa": 108, "bulk_modulus_bounds_GPa": [108, 123], "shear_modulus_bounds_GPa": [45.7, 61.6], "universal_anisotropy_index": 1.9, "bulk_over_shear_modulus": 2.15, "young_moduli_along_x_y_z_GPa": [213, 127, 140], "linear_compressibilities_along_x_y_z_per_TPa": [1.15, 5.12, 2.96], "longitudinal_sound_speed_km_per_s": 6.53, "transverse_sound_speed_km_per_s": 3.5, "mean_sound_speed_km_per_s": 3.91, "debye_temperature_K": 495, "minimum_lattice_thermal_conductivity_W_per_m_K": 1.4}, "measured": ["Measured on Ca2Nb2O7 (phase not stated): density 4.39 g/cm³.", "Measured on Ca2Nb2O7 (P21): density 4.39 g/cm³."], "structure": {"cell": {"a": 3.879, "b": 26.363, "c": 5.594}, "sites": [["Ca", "4a", 0, 0.0505, 0], ["Ca", "4a", 0, 0.2127, 0.4448], ["Nb", "4a", 0, 0.3388, 0.4875], ["Nb", "4a", 0, 0.4415, 0.0109], ["O", "4a", 0, 0.0452, 0.5534], ["O", "4a", 0, 0.1485, 0.0271], ["O", "4a", 0, 0.2829, 0.6988], ["O", "4a", 0, 0.3007, 0.2139], ["O", "4a", 0, 0.3839, 0.8358], ["O", "4a", 0, 0.4111, 0.339], ["O", "4a", 0, 0.4858, 0.735]], "relaxed_in": "r²SCAN", "starting_structure": "a guess, made by putting other elements into another crystal's structure, and relaxing or resizing it with learned potentials"}, "ground_state": {"method": "r²SCAN", "program": "dft", "energy_above_hull_meV_per_atom": 22, "magnetic_order": "none"}, "notes_on_the_results": {"notes": ["The remaining notes are on the crystal's structure and ground state.", "The crystal lies 22 meV per atom above another structure of this formula, in space group Pna2_1."]}, "run_times": {"this_property": ["r²SCAN relaxation in a fixed cell for the elastic constants, 7 runs (22 atoms, 80 k-points): from 14 s (3 steps) to 43 s (8 steps) on 16 vCPUs (AMD EPYC), summing to 4.1 min."]}}